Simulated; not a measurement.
{"material": "I-42d CdGeAs₂(110) on P6₃/mmc WS₂(0001)", "family": "junctions of semiconductors and insulators", "design": {"substrate": "WS2", "film": "CdGeAs2", "fit": 1}, "method": "One abrupt interface between two stoichiometric slabs in vacuum, at 0 K, with the film strained to the substrate. Indices are on the axes of each space group's standard setting. Each crystal was relaxed beforehand in r²SCAN+rVV10 in VASP. The learned potential PET-MAD ranked its faces and endings, and with D3 chose the arrangement, and but for magnetic metals and some other magnets set the film's thinning and inner displacements and each slab's far face, which DFT holds as they are. r²SCAN+rVV10 in our DFT code (PAW, 480 eV, dipole correction) relaxed up to 6 Å on each side of the interface, and the same atoms of each slab alone, for up to three pairs of endings. The values are those of the pair with the highest work of separation less the cost of its two cuts, which is the potential's less what the bare slabs gain in DFT. Band edges are those of the unstrained bulk crystals in HSE06, plus any spin–orbit shift from r²SCAN in VASP, lined up by the atoms' potentials in each slab's middle, and followed to the interface along any field there.", "check_against_measurements": {"summary": "The valence offsets were compared with published measurements on 103 pairs, whatever face was measured, and the conduction offsets on 40, many of them derived from measured gaps. They were 0.91 and 0.93 eV off (root mean square). Half of the valence offsets were within 0.38 eV, but 19 missed by over 1 eV, and the worst by 3.9 eV. Sorted afterwards, those with a face that is said to be made neutral by a partly filled plane, or with a warning of a field, did no better than predicting no change, and those with a gap of over 6 eV were about 1.2 eV off. The work and the dipole are unchecked. About a fifth of the library was added after this comparison: most of its magnets, ordered alloys and semimetals, every crystal of over 24 atoms, and those with Pr, Nd or a noble gas.", "properties": {"valence offset": {"bar": "missed, with a mean error in a change of 0.92 eV, against a bar of 0.35 and 1.76 for predicting no change", "least_change_taken_as_resolved": "0.95 eV"}, "conduction offset": {"bar": "missed, with a mean error in a change of 0.70 eV, against a bar of 0.35 and 1.42 for predicting no change", "least_change_taken_as_resolved": "0.95 eV"}}}, "known_limit": "Our DFT code often warns that a k-mesh, which is shifted off Γ, lacks the crystal's symmetry. For 107 bulk crystals with that warning, the HSE06 gaps were within 0.1 eV of VASP's. Its effect on the slabs is untested.", "warnings": ["Nothing tests how far the two crystals would react in time, or whether this interface could be grown. Other faces, endings or oxygen contents can give very different values."], "substrate": {"formula": "WS2", "space_group": "P6_3/mmc", "lattice_lengths_A": [3.167, 3.167, 12.419], "face": "(0001)", "cells_in_the_ending": 1, "outer_planes_before_relaxing": "S, W at 1.6 Å", "on_the_relaxed_bare_face": "each element's outermost atom lies at a depth of 0.0 Å for S and 1.6 Å for W", "hse06_gap_eV": 1.5, "r2scan_rvv10_gap_without_spin_orbit_coupling_eV": 1.11, "spin_orbit_coupling_included": true, "bare_ionisation_energy_eV": 5.46, "bare_electron_affinity_eV": 3.95}, "film": {"formula": "CdGeAs2", "space_group": "I-42d", "lattice_lengths_A": [5.96, 5.96, 11.266], "face": "(110)", "cells_in_the_ending": 1, "outer_planes_before_relaxing": "CdGeAs₂, CdGeAs₂ at 2.2 Å", "on_the_relaxed_bare_face": "each element's outermost atom lies at a depth of 0.0 Å for As, 0.9 Å for Cd and 0.9 Å for Ge", "note": "The lattice lengths are the unstrained crystal's, and the bare levels the strained film's.", "hse06_gap_eV": 0.45, "r2scan_rvv10_gap_without_spin_orbit_coupling_eV": 0.15, "spin_orbit_coupling_included": true, "bare_ionisation_energy_eV": 5.12, "bare_electron_affinity_eV": 4.66}, "fit": "2 cells of CdGeAs₂(110) on 11 of WS₂(0001), with [1-10] along [5-4-10], in 95.6 Å² and 220 atoms; the film is strained by +3.2% and −2.4% in the plane and −0.3% along its normal", "values": {"valence_offset_eV": 0.3, "conduction_offset_eV": -0.75, "work_of_separation_J_per_m2": 0.25, "shortest_distance_across_A": 3.18, "interface_dipole_eV": -0.04, "alignment": "straddling (type I), with the lower conduction edge in CdGeAs₂ and the higher valence edge in CdGeAs₂"}, "standard_errors": {}, "definitions": {"valence_offset_eV": "The film's valence edge less the substrate's.", "conduction_offset_eV": "The film's conduction edge less the substrate's.", "work_of_separation_J_per_m2": "The energy to part the interface into two relaxed slabs, with the film still strained.", "shortest_distance_across_A": "The shortest distance between an atom of the substrate and one of the film.", "interface_dipole_eV": "How far joining raises the film's levels against the substrate's, from where a common vacuum level puts them."}, "search": ["the learned potential PET-MAD, with D3's dispersion, relaxed 32 placings, and has a work of separation of 0.30 J/m² for this one", "WS₂ ends, before relaxing and in one cell of its face, in S, W at 1.6 Å", "CdGeAs₂ ends, before relaxing and in one cell of its face, in CdGeAs₂, CdGeAs₂ at 2.2 Å"], "other_endings": [], "bonding": "shortest distance across 3.18 Å (As–S, the film's atom first); contacts within 1.17 times their covalent radii and 0.7 Å of both atoms' shortest: none", "structure": {"cell_A": [[-1.584, 8.229, 0.0], [-11.086, -2.743, 0.0], [0.0, 0.0, 60.48]], "symbols": "S W S S W S S W S S W S S W S S W S S W S S W S S W S S W S S W S S W S S W S S W S S W S S W S S W S S W S S W S S W S S W S S W S S W S S W S S W S S W S S W S S W S S W S S W S S W S S W S S W S S W S S W S S W S S W S S W S S W S S W S S W S S W S S W S S W S As Cd Ge As As Cd Ge As As Cd Ge As As Cd Ge As As Cd Ge As As Cd Ge As As Cd Ge As As Cd Ge As As Cd Ge As As Cd Ge As As Cd Ge As As Cd Ge As As Cd Ge As As Cd Ge As As Cd Ge As As Cd Ge As As Cd Ge As As Cd Ge As As Cd Ge As As Cd Ge As As Cd Ge As As Cd Ge As", "substrate_atoms": 132, "positions_from_the_learned_potential_A": [[-7.92, 0.91, 7.05], [-9.5, 1.83, 8.61], [-7.92, 0.91, 10.18], [-9.5, 1.83, 13.23], [-7.92, 0.91, 14.79], [-9.5, 1.83, 16.35], [-7.92, 0.91, 19.44], [-9.5, 1.83, 21.0], [-7.92, 0.91, 22.56], [-9.51, 1.84, 25.62], [-7.93, 0.93, 27.18], [-9.51, 1.85, 28.75], [-9.5, 3.66, 7.05], [-11.09, 4.57, 8.61], [-9.5, 3.66, 10.18], [-11.09, 4.57, 13.23], [-9.5, 3.66, 14.79], [-11.09, 4.57, 16.35], [-9.5, 3.66, 19.44], [-11.09, 4.57, 21.0], [-9.5, 3.66, 22.56], [-11.1, 4.59, 25.61], [-9.52, 3.67, 27.17], [-11.1, 4.59, 28.75], [-4.75, 0.91, 7.05], [-6.34, 1.83, 8.61], [-4.75, 0.91, 10.18], [-6.33, 1.83, 13.23], [-4.75, 0.91, 14.79], [-6.33, 1.83, 16.35], [-4.75, 0.91, 19.44], [-6.33, 1.83, 21.0], [-4.75, 0.91, 22.56], [-6.35, 1.85, 25.61], [-4.76, 0.94, 27.17], [-6.34, 1.85, 28.73], [-6.33, 3.66, 7.05], [-7.92, 4.57, 8.61], [-6.33, 3.66, 10.18], [-7.92, 4.57, 13.23], [-6.33, 3.66, 14.79], [-7.92, 4.57, 16.35], [-6.33, 3.66, 19.44], [-7.92, 4.57, 21.0], [-6.33, 3.66, 22.56], [-7.93, 4.59, 25.61], [-6.34, 3.68, 27.17], [-7.93, 4.58, 28.72], [-7.92, 6.4, 7.05], [-7.92, -0.92, 8.61], [-7.92, 6.4, 10.18], [-7.92, -0.91, 13.23], [-7.92, 6.4, 14.79], [-7.92, -0.91, 16.35], [-7.92, 6.4, 19.44], [-7.92, -0.91, 21.0], [-7.92, 6.4, 22.56], [-7.93, -0.89, 25.61], [-7.93, 6.42, 27.18], [-7.92, -0.89, 28.75], [-1.58, 0.91, 7.05], [-3.17, 1.83, 8.61], [-1.58, 0.91, 10.18], [-3.17, 1.83, 13.23], [-1.58, 0.91, 14.79], [-3.17, 1.83, 16.35], [-1.58, 0.91, 19.44], [-3.17, 1.83, 21.0], [-1.58, 0.91, 22.56], [-3.18, 1.85, 25.61], [-1.6, 0.94, 27.17], [-3.18, 1.85, 28.74], [-3.17, 3.66, 7.05], [-4.75, 4.57, 8.61], [-3.17, 3.66, 10.18], [-4.75, 4.57, 13.23], [-3.17, 3.66, 14.79], [-4.75, 4.57, 16.35], [-3.17, 3.66, 19.44], [-4.75, 4.57, 21.0], [-3.17, 3.66, 22.56], [-4.75, 4.59, 25.61], [-3.18, 3.68, 27.18], [-4.76, 4.6, 28.75], [-4.75, 6.4, 7.05], [-4.75, -0.92, 8.61], [-4.75, 6.4, 10.18], [-4.75, -0.91, 13.23], [-4.75, 6.4, 14.79], [-4.75, -0.91, 16.35], [-4.75, 6.4, 19.44], [-4.75, -0.91, 21.0], [-4.75, 6.4, 22.56], [-4.76, -0.9, 25.61], [-4.76, 6.42, 27.17], [-4.76, -0.88, 28.73], [-9.5, -1.83, 7.05], [-11.09, -0.92, 8.61], [-9.5, -1.83, 10.18], [-11.09, -0.91, 13.23], [-9.5, -1.83, 14.79], [-11.09, -0.91, 16.35], [-9.5, -1.83, 19.44], [-11.09, -0.91, 21.0], [-9.5, -1.83, 22.56], [-11.09, -0.89, 25.62], [-9.51, -1.81, 27.18], [-11.09, -0.9, 28.73], [-11.08, 0.91, 7.05], [-1.58, 4.57, 8.61], [-11.09, 0.91, 10.18], [-1.58, 4.57, 13.23], [-11.09, 0.91, 14.79], [-1.58, 4.57, 16.35], [-11.09, 0.91, 19.44], [-1.58, 4.57, 21.0], [-11.09, 0.91, 22.56], [-1.59, 4.59, 25.62], [-11.09, 0.94, 27.18], [-1.6, 4.61, 28.73], [-1.58, 6.4, 7.05], [-3.17, 7.31, 8.61], [-1.58, 6.4, 10.18], [-3.17, 7.31, 13.23], [-1.58, 6.4, 14.79], [-3.17, 7.31, 16.35], [-1.58, 6.4, 19.44], [-3.17, 7.31, 21.0], [-1.58, 6.4, 22.56], [-3.18, 7.34, 25.61], [-1.6, 6.43, 27.17], [-3.19, 7.35, 28.73], [-1.39, 2.81, 53.43], [-11.72, 2.41, 52.56], [-6.27, 4.02, 52.48], [-2.29, 7.24, 52.98], [-4.4, 4.41, 51.0], [-8.84, 5.32, 50.98], [-8.2, 1.21, 50.89], [-9.94, 2.9, 50.72], [-2.05, 6.98, 48.88], [-5.77, 3.93, 48.77], [-11.32, 2.63, 48.74], [-1.25, 3.1, 48.67], [-9.94, 3.1, 46.79], [-8.14, 1.2, 46.65], [-8.94, 5.36, 46.68], [-4.39, 4.24, 46.55], [-1.22, 2.87, 44.68], [-11.31, 2.58, 44.59], [-5.77, 3.99, 44.55], [-2.02, 7.22, 44.45], [-4.4, 4.47, 42.59], [-8.93, 5.31, 42.45], [-8.15, 1.24, 42.48], [-9.94, 2.87, 42.35], [-2.02, 6.98, 40.48], [-5.76, 3.95, 40.39], [-11.31, 2.61, 40.35], [-1.23, 3.1, 40.25], [-9.94, 3.1, 38.39], [-8.14, 1.2, 38.25], [-8.94, 5.36, 38.28], [-4.39, 4.24, 38.15], [-1.21, 2.86, 36.28], [-11.31, 2.59, 36.2], [-5.77, 3.95, 36.16], [-2.05, 7.2, 36.05], [-4.4, 4.43, 34.2], [-8.86, 5.36, 33.98], [-8.16, 1.22, 34.05], [-9.92, 2.9, 33.95], [-2.19, 6.79, 31.92], [-10.89, -1.65, 32.31], [-11.69, 2.3, 32.45], [-1.39, 3.04, 31.6], [-7.72, 5.55, 53.43], [-5.39, -0.33, 52.56], [-11.02, -1.47, 52.48], [-7.04, 1.75, 52.98], [-9.15, -1.08, 51.0], [-2.51, 2.58, 50.98], [-3.44, 6.7, 50.89], [-3.6, 0.16, 50.72], [-6.8, 1.49, 48.88], [-10.52, -1.56, 48.77], [-4.99, -0.12, 48.74], [-7.58, 5.84, 48.67], [-3.6, 0.36, 46.79], [-3.39, 6.69, 46.65], [-2.6, 2.61, 46.68], [-9.14, -1.25, 46.55], [-7.56, 5.61, 44.68], [-4.97, -0.16, 44.59], [-10.52, -1.5, 44.55], [-6.78, 1.73, 44.45], [-9.15, -1.01, 42.59], [-2.59, 2.57, 42.45], [-3.4, 6.73, 42.48], [-3.6, 0.12, 42.35], [-6.77, 1.5, 40.48], [-10.51, -1.54, 40.39], [-4.98, -0.13, 40.35], [-7.57, 5.85, 40.25], [-3.6, 0.36, 38.39], [-3.39, 6.69, 38.25], [-2.6, 2.61, 38.28], [-9.14, -1.25, 38.15], [-7.55, 5.61, 36.27], [-4.95, -0.16, 36.19], [-10.52, -1.53, 36.16], [-6.8, 1.7, 36.05], [-9.15, -1.05, 34.2], [-2.52, 2.62, 33.99], [-3.41, 6.7, 34.04], [-3.58, 0.17, 33.93], [-6.97, 1.36, 31.91], [-6.15, 3.9, 32.3], [-5.38, -0.38, 32.45], [-7.75, 5.84, 31.61]], "relaxed_positions_A": [[-7.92, 0.91, 7.05], [-9.5, 1.83, 8.61], [-7.92, 0.91, 10.18], [-9.5, 1.83, 13.23], [-7.92, 0.91, 14.79], [-9.5, 1.83, 16.35], [-7.92, 0.91, 19.44], [-9.5, 1.83, 21.0], [-7.92, 0.91, 22.56], [-9.51, 1.85, 25.62], [-7.93, 0.94, 27.18], [-9.51, 1.85, 28.75], [-9.5, 3.66, 7.05], [-11.09, 4.57, 8.61], [-9.5, 3.66, 10.18], [-11.09, 4.57, 13.23], [-9.5, 3.66, 14.79], [-11.09, 4.57, 16.35], [-9.5, 3.66, 19.44], [-11.09, 4.57, 21.0], [-9.5, 3.66, 22.56], [-11.09, 4.6, 25.61], [-9.51, 3.68, 27.17], [-11.1, 4.59, 28.74], [-4.75, 0.91, 7.05], [-6.34, 1.83, 8.61], [-4.75, 0.91, 10.18], [-6.33, 1.83, 13.23], [-4.75, 0.91, 14.79], [-6.33, 1.83, 16.35], [-4.75, 0.91, 19.44], [-6.33, 1.83, 21.0], [-4.75, 0.91, 22.56], [-6.35, 1.85, 25.61], [-4.76, 0.94, 27.17], [-6.33, 1.85, 28.73], [-6.33, 3.66, 7.05], [-7.92, 4.57, 8.61], [-6.33, 3.66, 10.18], [-7.92, 4.57, 13.23], [-6.33, 3.66, 14.79], [-7.92, 4.57, 16.35], [-6.33, 3.66, 19.44], [-7.92, 4.57, 21.0], [-6.33, 3.66, 22.56], [-7.93, 4.6, 25.61], [-6.34, 3.68, 27.17], [-7.93, 4.58, 28.73], [-7.92, 6.4, 7.05], [-7.92, -0.92, 8.61], [-7.92, 6.4, 10.18], [-7.92, -0.91, 13.23], [-7.92, 6.4, 14.79], [-7.92, -0.91, 16.35], [-7.92, 6.4, 19.44], [-7.92, -0.91, 21.0], [-7.92, 6.4, 22.56], [-7.92, -0.89, 25.62], [-7.93, 6.42, 27.18], [-7.93, -0.89, 28.75], [-1.58, 0.91, 7.05], [-3.17, 1.83, 8.61], [-1.58, 0.91, 10.18], [-3.17, 1.83, 13.23], [-1.58, 0.91, 14.79], [-3.17, 1.83, 16.35], [-1.58, 0.91, 19.44], [-3.17, 1.83, 21.0], [-1.58, 0.91, 22.56], [-3.17, 1.86, 25.61], [-1.59, 0.94, 27.17], [-3.18, 1.85, 28.74], [-3.17, 3.66, 7.05], [-4.75, 4.57, 8.61], [-3.17, 3.66, 10.18], [-4.75, 4.57, 13.23], [-3.17, 3.66, 14.79], [-4.75, 4.57, 16.35], [-3.17, 3.66, 19.44], [-4.75, 4.57, 21.0], [-3.17, 3.66, 22.56], [-4.75, 4.6, 25.61], [-3.17, 3.68, 27.18], [-4.76, 4.59, 28.75], [-4.75, 6.4, 7.05], [-4.75, -0.92, 8.61], [-4.75, 6.4, 10.18], [-4.75, -0.91, 13.23], [-4.75, 6.4, 14.79], [-4.75, -0.91, 16.35], [-4.75, 6.4, 19.44], [-4.75, -0.91, 21.0], [-4.75, 6.4, 22.56], [-4.76, -0.9, 25.61], [-4.76, 6.42, 27.18], [-4.76, -0.89, 28.74], [-9.5, -1.83, 7.05], [-11.09, -0.92, 8.61], [-9.5, -1.83, 10.18], [-11.09, -0.91, 13.23], [-9.5, -1.83, 14.79], [-11.09, -0.91, 16.35], [-9.5, -1.83, 19.44], [-11.09, -0.91, 21.0], [-9.5, -1.83, 22.56], [-11.09, -0.89, 25.62], [-9.51, -1.8, 27.18], [-11.09, -0.9, 28.74], [-11.08, 0.91, 7.05], [-1.58, 4.57, 8.61], [-11.09, 0.91, 10.18], [-1.58, 4.57, 13.23], [-11.09, 0.91, 14.79], [-1.58, 4.57, 16.35], [-11.09, 0.91, 19.44], [-1.58, 4.57, 21.0], [-11.09, 0.91, 22.56], [-1.59, 4.6, 25.61], [-11.1, 0.94, 27.18], [-1.59, 4.61, 28.73], [-1.58, 6.4, 7.05], [-3.17, 7.31, 8.61], [-1.58, 6.4, 10.18], [-3.17, 7.31, 13.23], [-1.58, 6.4, 14.79], [-3.17, 7.31, 16.35], [-1.58, 6.4, 19.44], [-3.17, 7.31, 21.0], [-1.58, 6.4, 22.56], [-3.18, 7.34, 25.61], [-1.6, 6.43, 27.17], [-3.18, 7.35, 28.73], [-1.37, 2.79, 53.47], [-11.7, 2.39, 52.6], [-6.25, 4.0, 52.53], [-2.27, 7.21, 53.03], [-4.38, 4.39, 51.04], [-8.82, 5.3, 51.02], [-8.18, 1.19, 50.94], [-9.91, 2.88, 50.76], [-2.03, 6.95, 48.92], [-5.75, 3.91, 48.81], [-11.3, 2.6, 48.79], [-1.22, 3.08, 48.72], [-9.92, 3.08, 46.84], [-8.12, 1.18, 46.7], [-8.92, 5.33, 46.72], [-4.37, 4.21, 46.6], [-1.2, 2.85, 44.73], [-11.29, 2.56, 44.63], [-5.75, 3.96, 44.6], [-2.0, 7.2, 44.49], [-4.38, 4.45, 42.64], [-8.91, 5.29, 42.5], [-8.13, 1.22, 42.52], [-9.92, 2.84, 42.4], [-2.0, 6.96, 40.53], [-5.74, 3.93, 40.43], [-11.29, 2.59, 40.4], [-1.21, 3.08, 40.29], [-9.92, 3.08, 38.44], [-8.12, 1.18, 38.3], [-8.92, 5.33, 38.32], [-4.37, 4.21, 38.2], [-1.2, 2.84, 36.32], [-11.31, 2.58, 36.25], [-5.75, 3.94, 36.21], [-2.05, 7.19, 36.08], [-4.41, 4.43, 34.23], [-8.85, 5.36, 34.02], [-8.16, 1.2, 34.11], [-9.9, 2.9, 34.0], [-2.18, 6.77, 31.98], [-10.94, -1.66, 32.39], [-11.69, 2.29, 32.54], [-1.41, 3.05, 31.64], [-7.7, 5.53, 53.47], [-5.37, -0.35, 52.6], [-11.0, -1.49, 52.53], [-7.02, 1.73, 53.03], [-9.13, -1.1, 51.04], [-2.49, 2.55, 51.02], [-3.42, 6.68, 50.94], [-3.58, 0.13, 50.76], [-6.78, 1.47, 48.92], [-10.5, -1.58, 48.81], [-4.97, -0.14, 48.79], [-7.56, 5.82, 48.72], [-3.58, 0.34, 46.84], [-3.36, 6.66, 46.7], [-2.58, 2.59, 46.72], [-9.12, -1.27, 46.6], [-7.54, 5.59, 44.73], [-4.95, -0.19, 44.63], [-10.5, -1.52, 44.6], [-6.76, 1.71, 44.49], [-9.13, -1.04, 42.64], [-2.57, 2.55, 42.5], [-3.38, 6.7, 42.52], [-3.58, 0.1, 42.4], [-6.75, 1.47, 40.53], [-10.49, -1.56, 40.43], [-4.96, -0.15, 40.4], [-7.55, 5.82, 40.29], [-3.58, 0.34, 38.44], [-3.36, 6.66, 38.3], [-2.58, 2.59, 38.32], [-9.12, -1.27, 38.2], [-7.54, 5.58, 36.31], [-4.96, -0.17, 36.24], [-10.51, -1.54, 36.21], [-6.79, 1.7, 36.09], [-9.15, -1.06, 34.24], [-2.51, 2.64, 34.04], [-3.41, 6.69, 34.09], [-3.56, 0.17, 33.98], [-6.97, 1.33, 31.98], [-6.2, 3.87, 32.36], [-5.38, -0.4, 32.55], [-7.76, 5.85, 31.64]], "largest_force_eV_per_A": 0.027}, "run_times": ["structure search with the learned potential PET-MAD and D3 (220 atoms): 260 s on 16 vCPUs (AMD EPYC).", "r²SCAN+rVV10 potentials and edges of a bulk crystal in our DFT code, 2 runs (6 to 8 atoms): 7 to 8 s each on 16 vCPUs (AMD EPYC).", "HSE06 band edges of a bulk crystal in our DFT code, 2 runs (6 to 8 atoms): 10 to 21 s each on 16 vCPUs (AMD EPYC).", "r²SCAN+rVV10 relaxation of a slab in our DFT code, 3 runs (88 to 220 atoms): 54 to 449 s each on 16 vCPUs (AMD EPYC).", "r²SCAN+rVV10 single point of a slab in our DFT code (220 atoms): 237 s on 60 vCPUs (AMD EPYC).", "r²SCAN+rVV10 single point of a slab in our DFT code, 2 runs (88 to 132 atoms): 77 to 238 s each on 16 vCPUs (AMD EPYC, Intel Xeon)."]}